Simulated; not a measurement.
{"property": "how strain changes a point defect's energies", "host": "zinc-blende AlAs", "formula": "AlAs", "defect": "Be on a site of Al paired with Te on a site of As", "symbol": "Be_Al–Te_As", "method": "Plane-wave PAW DFT, in a supercell of 256 sites with one k-point away from Γ, Gaussian smearing of 0.01 eV and no symmetry, at 0 K and without vibrations, dispersion or spin–orbit coupling. Each charge starts from its own lowest site, structure and spin, which a search of many sites, rebonded shapes and random moves had found in r²SCAN and HSE06, without strain and with an older build. HSE06 relaxed the atoms to 0.005 eV/Å without strain, and to 0.01 at each strain of the series. DD-r²SCAN and r²SCAN each moved the atoms again, without strain. Each method has its own lattice and elastic constants, and its cutoff's middle is 390 eV in HSE06, 450 eV in DD-r²SCAN and 450 eV in r²SCAN. DD-r²SCAN is a dielectric-dependent global hybrid on r²SCAN, whose 12.1% of exact exchange is the inverse of r²SCAN's optical permittivity. G₀W₀ gives only the slope of the host's gap, on r²SCAN's orbitals and lattice and among 6×6×6 k-points. Each relaxed cell was searched for lower electronic states. A strained one starts from the unstrained structure and magnetic order, so another form may come lower under strain. Dipoles come from the stress less the perfect supercell's, averaged over the defect's own symmetry.", "known_error": "Against measurements, and as a share of their mean size, HSE06 missed the volumes of 12 dopants in Si, Ge, GaAs and diamond by 20% on average, the pressure shifts of 16 levels in Si, Ge, GaAs and InP by 19%, and the traceless dipoles of 6 defects in Si and diamond by 26%, with every clear sign right. Most of those levels' shifts are largely the band's own. No other host was checked, and so no oxide or nitride.", "definitions": "Strain and stress are positive in tension. The conventional cell's a lies along x and its b in the plane of x and y, and tensors are listed as xx, yy, zz, yz, xz and xy. The elastic dipole is minus the formation energy's slope in the strain, with the atoms' chemical potentials fixed. The relaxation volume is that energy's slope in the pressure, where 1 Å³ is 6.24 meV/GPa. It's the crystal's change of volume at a fixed number of sites. An atom's listed neighbours are only its nearest, and may leave out bonds that are over about a tenth longer. Under biaxial strain the crystal is a film on the named plane with a free face, and under uniaxial stress a bar along the named direction with free sides, both by linear elasticity. Slopes are for the printed orientation under each equivalent plane or direction. The series takes at each sign the one that lowers the energy most, as if the defect could turn.", "notes": [], "host_crystal": {"space_group": "F-43m", "a_b_c_Å": {"HSE06": [5.683, 5.683, 5.683], "DD-r²SCAN": [5.668, 5.668, 5.668], "r²SCAN": [5.679, 5.679, 5.679]}, "volume_per_atom_Å3": {"HSE06": 22.94, "DD-r²SCAN": 22.76, "r²SCAN": 22.89}, "bulk_modulus_GPa": {"HSE06": 76, "DD-r²SCAN": 78, "r²SCAN": 76}, "elastic_constants_in_HSE06_GPa": {"C11": 116, "C12": 55, "C44": 57}, "band_gap_eV": {"HSE06": 2.09, "DD-r²SCAN": 2.34, "r²SCAN": 1.81}, "gap_under_pressure_meV_per_GPa": {"HSE06": -21.4, "DD-r²SCAN": -18.2, "r²SCAN": -19.6, "G₀W₀": -13.2}}, "states": [{"charge": 0, "net_spin_μB": 0, "structure_in_HSE06": {"point_group_within_0.04_Å": "3m", "in_words": "One Be has 3 As at 2.27 Å and 1 Te at 2.54 Å, and lies 0.21 Å from a site of Al, which in the perfect crystal has 4 neighbours at a mean 2.46 Å. One Te has 1 Be at 2.54 Å and 3 Al at 2.67 Å, and lies on a site of As, which in the perfect crystal has 4 neighbours at a mean 2.46 Å.", "nearest_atoms_Å": ["Be -0.73 0.73 -0.73", "Te 0.73 -0.73 0.73", "As -1.96 -0.72 -1.96", "As 0.72 1.96 -1.96", "As -1.96 1.96 0.72", "Al -0.71 -2.32 2.32", "Al 2.32 0.71 2.32", "Al 2.32 -2.32 -0.71"]}, "Bader_charges_and_volumes_in_HSE06": "Be +1.55 e and 3.0 Å³; Te -1.45 e and 42.6 Å³; the perfect host's Al +2.07 e and 7.4 Å³; the perfect host's As -2.07 e and 38.5 Å³", "elastic_dipole_eV": {"HSE06": [-0.4, -0.4, -0.4, -0.2, 0.2, -0.2], "DD-r²SCAN": [0.0, 0.0, 0.0, -0.2, 0.2, -0.2], "r²SCAN": [0.0, 0.0, 0.0, -0.2, 0.2, -0.2]}, "relaxation_volume_Å3": {"HSE06": -0.9, "DD-r²SCAN": -0.1, "r²SCAN": -0.1}, "slopes_of_the_formation_energy": {"meV_per_%_of_biaxial_strain": {"(0 0 1), (0 1 0), (1 0 0)": {"HSE06": 4, "DD-r²SCAN": 0, "r²SCAN": 0}}, "meV_per_%_of_strain_under_uniaxial_stress": {"[1 1 0], [1 0 -1], [0 1 1]": {"HSE06": 4, "DD-r²SCAN": 2, "r²SCAN": 2}, "[1 -1 0], [0 1 -1], [1 0 1]": {"HSE06": 0, "DD-r²SCAN": -2, "r²SCAN": -2}}}}], "agreement_of_the_methods": "Each of the defect's volumes and slopes has 3 methods. Of the 1 that aren't close to zero, they agree on every sign, and their range is a median 91% of the largest size.", "series_in_HSE06": {"hydrostatic_pressure": {"volume_change_%": [-1.5, 0.0, 1.5], "pressure_GPa": [1.17, 0.0, -1.1], "band_gap_eV": [2.066, 2.091, 2.114], "charge_0": {"change_in_formation_energy_meV": [-7, 0, 5], "mean_distance_from_Be_to_its_3_nearest_As_Å": [2.255, 2.268, 2.282], "mean_distance_from_Te_to_its_1_nearest_Be_Å": [2.518, 2.537, 2.561]}}, "biaxial_strain_on_(0 0 1)_unless_another_is_named": {"strain_%": [-2.0, -1.0, 0.0, 1.0, 2.0], "stress_GPa": [-2.53, -1.23, 0.0, 1.15, 2.24], "volume_change_per_unit_strain": 1.05, "band_gap_eV": [1.918, 2.006, 2.091, 1.98, 1.877], "charge_0": {"change_in_formation_energy_meV": [-12, -5, 0, 4, 6], "mean_distance_from_Be_to_its_3_nearest_As_Å": [2.249, 2.259, 2.268, 2.278, 2.288], "mean_distance_from_Te_to_its_1_nearest_Be_Å": [2.512, 2.524, 2.537, 2.554, 2.571]}}, "uniaxial_stress_along_[1 1 0]_unless_another_is_named": {"strain_%": [-1.0, 0.0, 1.0], "stress_GPa": [-1.19, 0.0, 1.14], "volume_change_per_unit_strain": 0.51, "band_gap_eV": [2.005, 2.091, 2.03], "charge_0": {"direction": ["[1 1 0]", null, "[1 -1 0]"], "change_in_formation_energy_meV": [-4, 0, 0], "mean_distance_from_Be_to_its_3_nearest_As_Å": [2.261, 2.268, 2.271], "mean_distance_from_Te_to_its_1_nearest_Be_Å": [2.541, 2.537, 2.555]}}}, "run_times": ["HSE06 relaxation and search for lower states of the perfect supercell, in the DFT code (256 atoms): 62 s on one H200.", "HSE06 relaxation and search for lower states, in the DFT code (256 atoms): 72 s on one H100.", "HSE06 relaxations and searches for lower states under strain of the perfect supercell, in the DFT code, 3 runs (256 atoms): 112 to 215 s each on one H200.", "HSE06 relaxations and searches for lower states under strain of the perfect supercell, in the DFT code (256 atoms): 128 s on one H100.", "HSE06 relaxations and searches for lower states under strain, in the DFT code (256 atoms): 503 s on one H100.", "DD-r²SCAN relaxation and search for lower states of the perfect supercell, in the DFT code (256 atoms): 93 s on one H100.", "DD-r²SCAN relaxation and search for lower states, in the DFT code (256 atoms): 108 s on one H100.", "r²SCAN relaxation and search for lower states of the perfect supercell, in the DFT code (256 atoms): 180 s on 32 vCPUs (AMD EPYC).", "r²SCAN relaxation and search for lower states, in the DFT code (256 atoms): 442 s on 32 vCPUs (AMD EPYC 9755)."]}